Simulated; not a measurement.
{"series": "Diffusion of B along the (10-11)[1-210] symmetric tilt boundary of metals", "what_changes": "the host", "about": "These values are gathered from the members' own records, and the series may have further members that aren't given here. A pair of members is compared in the methods that have both. The methods disagree on it if two put it in opposite orders, each by more than any stated margin, and it's otherwise too close to tell if one is within that margin. Signs are counted likewise. A percentage is null where the mean size is within the margin. Agreement between methods doesn't show that they're right.", "quantities": [{"quantity": "activation energy in the easiest direction, in eV", "methods_and_checks": [{"for": ["Co (hcp)"], "about": "Each activation energy counts from the lowest state in its own cell, so a boundary that binds the mover can have a higher one than the crystal and still carry more. H, B, C, N and O were made to travel only as interstitials. This sort missed its lab check, of activation energies in metals. Differences between guests in one metal were off by 0.41 eV, or 148% of their measured size. Differences between metals' self-diffusion were off by 0.50 eV, or 54% of their measured size. Most guests' measurements are of the triple product, which includes segregation, and were compared with the route's top over the guest in the perfect crystal. The median of three of our higher-energy boundaries stood for a polycrystal. Each was taken in its easiest direction, though a real polycrystal needs the harder ones too."}, {"for": ["Ru (hcp)"], "about": "r²SCAN forms and saddles in the DFT code, from a learned potential's search, with the other methods as single points on those structures, scaled to their own lattices. They're at 0 K, with one defect in a small periodic cell. Each activation energy counts from the lowest state in its own cell, so a boundary that binds the mover can have a higher one than the crystal and still carry more. H, B, C, N and O were made to travel only as interstitials. This sort missed its lab check, of activation energies in metals. Differences between guests in one metal were off by 0.41 eV, or 148% of their measured size. Differences between metals' self-diffusion were off by 0.50 eV, or 54% of their measured size. Most guests' measurements are of the triple product, which includes segregation, and were compared with the route's top over the guest in the perfect crystal. The median of three of our higher-energy boundaries stood for a polycrystal. Each was taken in its easiest direction, though a real polycrystal needs the harder ones too."}], "members": [{"member": "Co (hcp)"}, {"member": "Ru (hcp)", "r²SCAN": 1.13, "PBEsol": 1.19, "RPBE": 1.07}]}, {"quantity": "segregation energy of the lowest state, in eV (negative where it's bound)", "methods_and_checks": [{"for": ["Co (hcp)"], "about": "Each activation energy counts from the lowest state in its own cell, so a boundary that binds the mover can have a higher one than the crystal and still carry more. H, B, C, N and O were made to travel only as interstitials. This sort missed its lab check, of activation energies in metals. Differences between guests in one metal were off by 0.41 eV, or 148% of their measured size. Differences between metals' self-diffusion were off by 0.50 eV, or 54% of their measured size. Most guests' measurements are of the triple product, which includes segregation, and were compared with the route's top over the guest in the perfect crystal. The median of three of our higher-energy boundaries stood for a polycrystal. Each was taken in its easiest direction, though a real polycrystal needs the harder ones too."}, {"for": ["Ru (hcp)"], "about": "r²SCAN forms and saddles in the DFT code, from a learned potential's search, with the other methods as single points on those structures, scaled to their own lattices. They're at 0 K, with one defect in a small periodic cell. Each activation energy counts from the lowest state in its own cell, so a boundary that binds the mover can have a higher one than the crystal and still carry more. H, B, C, N and O were made to travel only as interstitials. This sort missed its lab check, of activation energies in metals. Differences between guests in one metal were off by 0.41 eV, or 148% of their measured size. Differences between metals' self-diffusion were off by 0.50 eV, or 54% of their measured size. Most guests' measurements are of the triple product, which includes segregation, and were compared with the route's top over the guest in the perfect crystal. The median of three of our higher-energy boundaries stood for a polycrystal. Each was taken in its easiest direction, though a real polycrystal needs the harder ones too."}], "members": [{"member": "Co (hcp)"}, {"member": "Ru (hcp)", "r²SCAN": -0.52, "PBEsol": -0.55, "RPBE": -0.47}]}, {"quantity": "activation energy in the easiest direction less the perfect crystal's, in eV", "methods_and_checks": [{"for": ["Co (hcp)"], "about": "Each activation energy counts from the lowest state in its own cell, so a boundary that binds the mover can have a higher one than the crystal and still carry more. H, B, C, N and O were made to travel only as interstitials. This sort missed its lab check, of activation energies in metals. Differences between guests in one metal were off by 0.41 eV, or 148% of their measured size. Differences between metals' self-diffusion were off by 0.50 eV, or 54% of their measured size. Most guests' measurements are of the triple product, which includes segregation, and were compared with the route's top over the guest in the perfect crystal. The median of three of our higher-energy boundaries stood for a polycrystal. Each was taken in its easiest direction, though a real polycrystal needs the harder ones too."}, {"for": ["Ru (hcp)"], "about": "r²SCAN forms and saddles in the DFT code, from a learned potential's search, with the other methods as single points on those structures, scaled to their own lattices. They're at 0 K, with one defect in a small periodic cell. Each activation energy counts from the lowest state in its own cell, so a boundary that binds the mover can have a higher one than the crystal and still carry more. H, B, C, N and O were made to travel only as interstitials. This sort missed its lab check, of activation energies in metals. Differences between guests in one metal were off by 0.41 eV, or 148% of their measured size. Differences between metals' self-diffusion were off by 0.50 eV, or 54% of their measured size. Most guests' measurements are of the triple product, which includes segregation, and were compared with the route's top over the guest in the perfect crystal. The median of three of our higher-energy boundaries stood for a polycrystal. Each was taken in its easiest direction, though a real polycrystal needs the harder ones too."}], "members": [{"member": "Co (hcp)"}, {"member": "Ru (hcp)", "r²SCAN": -0.62, "PBEsol": -0.62, "RPBE": -0.59}]}, {"quantity": "activation energy of that mover's dilute flux in the easiest direction less the perfect crystal's, in eV (with the segregation energy counted)", "methods_and_checks": [{"for": ["Co (hcp)"], "about": "Each activation energy counts from the lowest state in its own cell, so a boundary that binds the mover can have a higher one than the crystal and still carry more. H, B, C, N and O were made to travel only as interstitials. This sort missed its lab check, of activation energies in metals. Differences between guests in one metal were off by 0.41 eV, or 148% of their measured size. Differences between metals' self-diffusion were off by 0.50 eV, or 54% of their measured size. Most guests' measurements are of the triple product, which includes segregation, and were compared with the route's top over the guest in the perfect crystal. The median of three of our higher-energy boundaries stood for a polycrystal. Each was taken in its easiest direction, though a real polycrystal needs the harder ones too."}, {"for": ["Ru (hcp)"], "about": "r²SCAN forms and saddles in the DFT code, from a learned potential's search, with the other methods as single points on those structures, scaled to their own lattices. They're at 0 K, with one defect in a small periodic cell. Each activation energy counts from the lowest state in its own cell, so a boundary that binds the mover can have a higher one than the crystal and still carry more. H, B, C, N and O were made to travel only as interstitials. This sort missed its lab check, of activation energies in metals. Differences between guests in one metal were off by 0.41 eV, or 148% of their measured size. Differences between metals' self-diffusion were off by 0.50 eV, or 54% of their measured size. Most guests' measurements are of the triple product, which includes segregation, and were compared with the route's top over the guest in the perfect crystal. The median of three of our higher-energy boundaries stood for a polycrystal. Each was taken in its easiest direction, though a real polycrystal needs the harder ones too."}], "members": [{"member": "Co (hcp)"}, {"member": "Ru (hcp)", "r²SCAN": -1.14, "PBEsol": -1.17, "RPBE": -1.06}]}]}